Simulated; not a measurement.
{"subject": "a clean grain boundary", "material": "TaN (WC type)", "boundary": "(11-26) twin boundary", "method": "Plane-wave PAW DFT in our DFT code, at 0 K, without vibrations or spin–orbit coupling. The cell is a periodic bicrystal of 100 atoms, with two equivalent boundaries about 12 Å apart. r²SCAN relaxed its atoms (to 0.01 eV/Å, from a shaken start in place of the program's test for saddles) and its third vector, with the other two held at r²SCAN's bulk lattice. The boundary's energy is the bicrystal's excess over the perfect crystal, on the same k-points in the plane. The work of separation is the energy to part one boundary into two faces in the same repeat, so it has no plastic work and no larger reconstruction. The faces are as the cut leaves them, and may keep part of the boundary. r²SCAN relaxed the faces on a coarser mesh, and their energy is on the bicrystal's. The values in PBEsol and RPBE are single points on r²SCAN's structures, scaled evenly to each method's own bulk volume. The bicrystal's mesh has 80 k-points, a Gaussian smearing of 0.15 eV is extrapolated to none, and the smooth cutoff's middle is 510 eV in r²SCAN, 480 eV in PBEsol and 480 eV in RPBE. The search for lower electronic states was on for these energies.", "search": "Potentials only proposed the structures. 1,998 trials, many with annealing, varied the grains' slide and the boundary's number of atoms, in repeats of up to 2 coincidence cells, at the crystal's own composition. Most ran on the learned potential NEP89, and the learned potential PET-MAD ranked the best. The first two searches, which were independent, ended on the same energy. r²SCAN relaxed 4 candidates, and this is the lowest that ended soundly, or the simplest within 0.003 J/m² plus 0.7% of it. The cut is the weakest that the potential found among 94 flat and wavy ones, with the two weakest compared in r²SCAN.", "lab_check": "Our energies of conducting compounds' boundaries have no lab check, as we found no usable measurement.", "our_tests": "These are of samples from all our crystals. Of 62 boundaries searched again, about three times as long and from other seeds, 4 fell by 3 to 5% in energy and no other by over 1%. In 30, grains 1.7 times as thick changed the energy by 1.3% on average (at most 6.5%), and the excess volume by 0.03 Å (10% of its mean). Relaxing 13 again, with no symmetry and the program's own tolerances and test for saddles, left 12 within 0.5%, while one grain of the other transformed. On six, VASP's r²SCAN was within 3% of our DFT code's in the work of separation, and in the energy within 4%, or 0.003 J/m² for a twin of 0.02.", "doubts": ["Its work of separation is an upper bound, as a larger repeat or a further search may find a weaker cut."], "geometry": {"relation": "The upper grain is the lower one turned by 180° about the boundary's normal.", "disorientation_deg": 69, "lower_grain's_directions": {"x": "[1-100]", "y": "[11-2-1]"}, "r²SCAN_lattice_constants_A": [2.937, 2.937, 2.885], "in_series": ["twins by 180° on planes through [1-100], at 36° (twice the plane's angle to (0001))"]}, "boundary_energy_J_m2": {"r²SCAN": 2.703, "PBEsol": 2.737, "RPBE": 2.309}, "work_of_separation_J_m2": {"r²SCAN": 4.07, "PBEsol": 4.41, "RPBE": 3.23}, "agreement": "The methods agree on the sign of the boundary's energy, and span 16% of r²SCAN's value. The methods agree on the sign of the work of separation, and span 29% of r²SCAN's value.", "r²SCAN_plain_faces": {"about": "r²SCAN relaxed the perfect crystal's slab, 14 Å thick or more and in its smallest repeat, at the flat cut on this plane that the potential found weakest. Where the grains' planes differ, it's the mean of their two slabs. They weren't rebuilt, and here lie well above the faces that the boundary's own cut leaves. The work to those faces is the work of that cleaving less the boundary's energy.", "work_of_cleaving_the_perfect_crystal_J_m2": 7.72, "work_of_separation_to_those_faces_J_m2": 5.02}, "r²SCAN_form": {"about": "A bond joins unlike atoms within 2.78 Å, so any between like atoms go uncounted. An atom is disturbed if its nearest shells, of twelve or more atoms, lie, as a root mean square, over a tenth of the shortest bond from their places in either grain. A hole's radius is the distance from its middle to the nearest nucleus. Counts are for one boundary.", "excess_volume_A3_per_A2": 0.42, "repeat_in_coincidence_cells": 1, "repeat's_area_A2": 47.1, "the_boundary's_plane_is": "no mirror or glide plane", "disturbed_atoms_per_nm2": 46.7, "net_bonds_missing_per_nm2": 17.0, "bonds_cut_in_separation_per_nm2": 23.3, "shortest_distances_A": {"bicrystal": {"N–N": 2.6, "N–Ta": 2.04, "Ta–Ta": 2.79}, "bulk": {"N–N": 2.88, "N–Ta": 2.23, "Ta–Ta": 2.88}}, "roomiest_hole's_radius_A": {"bicrystal": 2.05, "bulk": 1.84}}, "r²SCAN_sites": {"about": "The 12 most disturbed of the boundary's unlike sites, and then the bulk's.", "columns": ["element", "height_over_the_boundary_A", "in_each_repeat", "bonds", "shortest_bond_A", "mean_bond_A", "voronoi_volume_A3", "bader_charge_e"], "rows": [["N", 0.6, 2, 5, 2.04, 2.11, 11.1, -1.69], ["Ta", 0.56, 2, 5, 2.04, 2.13, 11.2, 1.76], ["N", 0.66, 2, 6, 2.13, 2.33, 12.6, -1.71], ["N", 1.52, 2, 4, 2.1, 2.1, 12.8, -1.61], ["Ta", 0.84, 2, 5, 2.14, 2.23, 12.5, 1.66], ["Ta", 1.39, 2, 5, 2.17, 2.27, 12.5, 1.39], ["Ta", 1.78, 2, 5, 2.09, 2.21, 12.2, 1.44], ["N", 1.98, 2, 5, 2.1, 2.15, 11.1, -1.61], ["Ta", 2.61, 2, 6, 2.1, 2.25, 11.1, 1.76], ["Ta", 2.21, 2, 6, 2.11, 2.23, 10.9, 1.76], ["N", 2.73, 2, 6, 2.19, 2.24, 10.9, -1.66], ["N", 2.29, 2, 6, 2.19, 2.22, 10.7, -1.66], ["Ta", "bulk", null, 6, 2.23, 2.23, 10.8, 1.66], ["N", "bulk", null, 6, 2.23, 2.23, 10.8, -1.66]]}, "r²SCAN_other_forms": [{"repeat_in_coincidence_cells": 1, "boundary_energy_J_m2": 2.76, "excess_volume_A3_per_A2": 0.5}, {"repeat_in_coincidence_cells": 2, "boundary_energy_J_m2": 3.044, "excess_volume_A3_per_A2": 0.53}], "r²SCAN_structure": {"about": "The relaxed bicrystal, in Cartesian Å. One boundary lies at z = 11.84, and the other at about 0.", "cell": [[5.086, 0.0, 0.0], [0.0, 9.27, 0.0], [0.0, 0.0, 23.679]], "atoms": ["Ta 0.41 8.60 0.56", "N 1.27 3.99 0.60", "N 3.76 5.45 0.66", "Ta 3.02 0.73 0.84", "Ta 0.45 2.15 1.39", "N 1.20 6.91 1.52", "Ta 2.94 3.62 1.78", "N 3.86 8.35 1.98", "Ta 0.41 5.08 2.21", "N 1.35 0.37 2.29", "Ta 2.95 6.49 2.61", "N 3.84 1.81 2.73", "N 1.27 3.20 3.17", "Ta 0.43 7.84 3.25", "N 3.81 4.61 3.58", "Ta 3.00 9.25 3.67", "N 1.29 5.99 4.07", "Ta 0.45 1.37 4.11", "Ta 2.98 2.77 4.54", "N 3.81 7.40 4.56", "Ta 0.43 4.17 4.97", "N 1.29 8.80 5.05", "Ta 2.98 5.56 5.42", "N 3.83 0.92 5.49", "N 1.29 2.32 5.92", "Ta 0.43 6.95 5.92", "N 3.83 3.71 6.35", "Ta 2.98 8.34 6.42", "N 1.29 5.11 6.79", "Ta 0.43 0.47 6.87", "N 3.81 6.51 7.28", "Ta 2.98 1.87 7.30", "Ta 0.45 3.27 7.72", "N 1.29 7.91 7.77", "Ta 3.00 4.65 8.17", "N 3.81 0.02 8.26", "Ta 0.43 6.06 8.59", "N 1.27 1.44 8.67", "N 3.84 2.83 9.11", "Ta 2.95 7.42 9.23", "N 1.35 4.26 9.54", "Ta 0.41 8.82 9.63", "N 3.86 5.55 9.86", "Ta 2.94 1.01 10.06", "N 1.20 6.99 10.32", "Ta 0.45 2.49 10.45", "Ta 3.02 3.91 11.00", "N 3.76 8.46 11.18", "N 1.27 0.64 11.24", "Ta 0.41 5.30 11.28", "Ta 4.68 0.67 12.40", "N 3.82 5.28 12.44", "N 1.33 3.82 12.50", "Ta 2.07 8.54 12.68", "Ta 4.64 7.12 13.23", "N 3.88 2.36 13.36", "Ta 2.14 5.65 13.62", "N 1.22 0.92 13.82", "Ta 4.68 4.19 14.05", "N 3.74 8.90 14.13", "Ta 2.14 2.78 14.45", "N 1.25 7.46 14.57", "N 3.82 6.07 15.01", "Ta 4.65 1.43 15.09", "N 1.28 4.66 15.42", "Ta 2.09 0.02 15.51", "N 3.80 3.28 15.91", "Ta 4.64 7.90 15.95", "Ta 2.10 6.50 16.38", "N 1.28 1.87 16.40", "Ta 4.65 5.10 16.81", "N 3.79 0.47 16.89", "Ta 2.11 3.71 17.26", "N 1.25 8.35 17.33", "N 3.80 6.95 17.76", "Ta 4.65 2.32 17.76", "N 1.25 5.56 18.19", "Ta 2.11 0.93 18.26", "N 3.79 4.16 18.63", "Ta 4.65 8.80 18.71", "N 1.28 2.76 19.11", "Ta 2.10 7.40 19.14", "Ta 4.64 6.00 19.56", "N 3.80 1.36 19.60", "Ta 2.09 4.62 20.01", "N 1.28 9.25 20.09", "Ta 4.65 3.21 20.43", "N 3.82 7.83 20.51", "N 1.25 6.44 20.95", "Ta 2.14 1.85 21.07", "N 3.74 5.01 21.38", "Ta 4.68 0.45 21.47", "N 1.22 3.72 21.70", "Ta 2.14 8.26 21.90", "N 3.88 2.28 22.16", "Ta 4.64 6.78 22.29", "Ta 2.07 5.36 22.84", "N 1.33 0.81 23.02", "N 3.82 8.63 23.08", "Ta 4.68 3.97 23.12"]}, "notes_on_the_results": {"doubts": ["In r²SCAN, PBEsol and RPBE the cleaved cell is spin-polarised."]}, "run_times": ["search for the boundary's low forms, on the learned potential NEP89 (in LAMMPS) and the learned potential PET-MAD, 2 runs: 1,111 to 1,188 s each on 16 vCPUs (AMD EPYC, Intel Xeon).", "r²SCAN relaxation of the bulk, in our DFT code (2 atoms): 33 s on 16 vCPUs (AMD EPYC).", "r²SCAN relaxation of one form of the boundary, with single points of it and of the perfect crystal, in our DFT code, 3 runs (100 to 104 atoms): 727 to 1,962 s each on 16 vCPUs (AMD EPYC, Intel Xeon).", "r²SCAN relaxation of one form of the boundary, with single points of it and of the perfect crystal, in our DFT code (208 atoms): 1,244 s on 32 vCPUs (AMD EPYC).", "r²SCAN single points of the bicrystal and the perfect crystal, in our DFT code (100 atoms): 3,087 s on 32 vCPUs (Intel Xeon).", "search for the weakest cut, on the learned potential PET-MAD (100 atoms): 62 s on 16 vCPUs (Intel Xeon).", "r²SCAN relaxation and single point of the cleaved cell, in our DFT code (100 atoms): 5,228 s on 32 vCPUs (Intel Xeon).", "r²SCAN relaxation and single point of the cleaved cell, in our DFT code, in which at least one calculation stopped for want of memory (100 atoms): 14,344 s on 32 vCPUs (Intel Xeon).", "r²SCAN relaxation and single point of the cleaved cell, in our DFT code, 2 runs (62 to 100 atoms): 137 to 366 s each on one H100.", "PBEsol relaxation of the bulk, in our DFT code (2 atoms): 27 s on 16 vCPUs (AMD EPYC).", "PBEsol single points of the bicrystal and the perfect crystal, in our DFT code (100 atoms): 38 s on one H100.", "PBEsol single point of the cleaved cell, in our DFT code (100 atoms): 68 s on one H100.", "RPBE relaxation of the bulk, in our DFT code (2 atoms): 26 s on 16 vCPUs (AMD EPYC).", "RPBE single points of the bicrystal and the perfect crystal, in our DFT code (100 atoms): 50 s on one H100.", "RPBE single point of the cleaved cell, in our DFT code (100 atoms): 91 s on one H100.", "r²SCAN single points of the bicrystal and the perfect crystal, in our DFT code, 2 runs (104 to 208 atoms): 121 to 474 s each on one H100.", "search for the perfect crystal's weakest flat cut, on the learned potential PET-MAD (62 atoms): 29 s on 8 vCPUs (AMD EPYC)."]}